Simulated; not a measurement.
{"capacitor": "A film of polar (Pca2₁) Hf₀.₅Zr₀.₅O₂ (001), 8 cation planes thick, at the polar bulk's lattice, between Mo(110) electrodes, polarised upwards, with one added O atom between cation planes 5 and 6", "model": "It's a periodic stack at 0 K, which starts as one domain with abrupt, coherent interfaces, though the search may move their outermost anions. One slab of the electrode joins the film's top to the next image's bottom, which shorts the capacitor. The cell's area is 79.2 Å², each plane has 6 of the film's cations, and the electrodes are strained onto it. The alloy is one ordered arrangement, with the same composition in every layer, so its gap can differ from a random alloy's. Unless a change is named, the film starts stoichiometric, with each face ending in half of a plane of O, one for each outermost cation. Polarisation is counted from the cubic fluorite's, with every O kept between its two planes of cations.", "method": "Plane-wave PAW DFT in VASP 6.6.1 at 520 eV, with 2 irreducible k-points, Gaussian smearing of 0.15 eV and no spin. For each face the learned potential PET-MAD proposed structures, from a basin-hopping search of the registry and the outermost atoms' places, at one orientation of the electrode. Where it found several low ones, they were ranked by three DFT steps each, in a film of 6 cation planes whose middle was held as in the bulk. The whole stack's atoms and its third cell vector were then relaxed in r²SCAN+rVV10, with PET-MAD proposing the steps. Every other method is a single point on that structure. In that relaxed stack PET-MAD tried 24 places for the atom. PET-MAD can miss a charged form or a better site, so a last start was copied from the ion that DFT found in another of our calculations. After three DFT steps the potential's best starts, and then that one, had 1.19 eV and 0.00 eV over the one that was relaxed in r²SCAN+rVV10, as a neutral cell. The defect repeats every 79 Å² (1.3×10¹⁴ cm⁻²), with its nearest image 5.2 Å away. A defect can trade electrons with the electrodes, and a charged one is then a sheet of charge, which can cost more than a dilute one would. The O comes from O₂ at 0 K, with no zero-point energy or correction of the molecule's binding. Where atoms took each other's sites, the defect is given where it ended. The bands' shifts are those of the electrostatic potential at the cations. A barrier is the distance from the Fermi level to the film's band edge, extrapolated to its outermost cations along the straight line of the electrostatic potential at its middle's atoms, whose slope is the field. In a polar (001) fluorite that line is fitted with a tail from each face, which falls to 31% a plane, so its field is the one that the middle would have without the faces' distortions. r²SCAN+rVV10's edges are those of a crystal that repeats the film's middle, on a Γ-centred mesh and without spin–orbit coupling. A layer's offset is null where it lacks a fifth or more of the bulk's anions.", "known_errors": "These energies have no measured values to be checked against. Faces of nearly the same energy can have very different barriers, and the search can miss a lower one. Between HfO₂, Hf₀.₅Zr₀.₅O₂ and ZrO₂ on one electrode, beyond the usual shift between those films, 30% of the barriers differed by over 0.25 eV (14% of their mean), and the worst by 2.5 eV, which can reverse the change on switching. So such a difference may come from the face that was found, and not from the film or electrode.", "numerical_checks": "The relaxation took 7 DFT points, and left a largest force of 0.024 eV/Å. A single point with spin ended with no moment over 0.05 µB.", "doubts": ["Some of these results are doubtful; see the notes after them."], "the_film's_bulk": {"lattice": "stress-free", "atoms_in_its_cell": 12, "that_cell's_r²SCAN+rVV10_edges_A": [5.245, 5.035, 5.057], "angles_deg": [90.0, 90.0, 90.0], "gaps_eV": {"r²SCAN+rVV10": 4.59, "PBEsol": 4.03, "LDA": 3.97, "RPBE": 4.14, "TASK": 5.33, "HSE06": 5.75}, "the_polar_phase's_r²SCAN+rVV10_polarisation_across_the_film_uC_per_cm2": 54.7, "its_PBEsol_optical_permittivity": 5.22}, "the_electrodes": {"crystal": "bcc Mo", "face": "Mo(110)", "r²SCAN+rVV10_bulk_a_b_c_A": [3.14, 3.14, 3.14], "principal_strains_to_fit_the_film_percent": [2.6, 0.7], "atomic_planes": 5, "atoms_in_its_first_plane": {"Mo": 11}}, "energy_to_make_it_eV": {"r²SCAN+rVV10": -1.89, "PBEsol": -1.7, "LDA": -2.17, "RPBE": -1.14, "the_methods_agree_in_sign": "yes", "PBEsol_on_a_finer_k-mesh": -1.65}, "without_the_defect": {"outcome": "It stays polar, with 98% of the bulk's polarisation across its middle.", "r²SCAN+rVV10_barriers_at_the_bottom_and_top_eV": {"for_electrons": [1.57, 1.49], "for_holes": [3.03, 3.11]}, "r²SCAN+rVV10_upward_field_MV_per_cm": -0.4}, "r²SCAN+rVV10_surroundings": {"the_moved_or_added_atom": {"height_above_the_bottom_cation_plane_A": 12.12, "its_nearest_atoms_A": "Hf 2.04; Zr 2.08; Hf 2.13; O 2.40; O 2.42; O 2.44; O 2.46; O 2.52", "Bader_charge_e": -1.28}, "electrons_that_the_electrode's_own_atoms_gain_at_the_bottom_and_top_by_Bader": [-0.1, -0.34], "cation_planes_from_the_bottom": {"height_A": [0.0, 2.5, 5.03, 7.56, 10.07, 12.55, 15.13, 17.61], "cations'_offset_above_their_layer's_anions_A": [null, 0.29, 0.31, 0.31, 0.31, 0.18, 0.15, null], "that_offset_in_the_bulk_A": [0.29, 0.29, 0.29, 0.29, 0.29, 0.29, 0.29, 0.29], "states_at_the_Fermi_level_per_eV_and_cation": [0.089, 0.0046, 0.00025, 2.1e-05, 4.6e-05, 0.00055, 0.0074, 0.13], "cations'_mean_Bader_charge_e": [2.46, 2.67, 2.67, 2.67, 2.67, 2.66, 2.66, 2.37], "that_offset_without_the_defect_A": [null, 0.27, 0.28, 0.28, 0.29, 0.29, 0.28, null], "the_defect's_shift_of_the_bands_against_the_Fermi_level_eV": [0.08, 0.18, 0.26, 0.32, 0.4, 0.42, 0.28, -0.04]}}, "r²SCAN+rVV10_structure": {"formula": "O97Hf24Zr24Mo55", "cell_A": [[5.245, 0.0, 0.0], [0.005, 15.105, 0.0], [1.562, 2.637, 31.765]], "only_these_atoms_are_printed": "those within 4.5 Å of the defect", "atoms_x_y_z_A": "O 4.61 5.90 8.11; O 3.90 3.56 8.77; O 1.23 3.99 8.79; Zr 2.46 7.61 9.99; Zr 2.45 2.57 10.02; Hf 5.04 4.94 10.06; O 0.59 6.81 10.35; O 3.11 5.77 10.39; O 0.73 1.58 10.81; O 3.95 3.37 11.27; O 1.42 3.94 11.30; O 1.34 8.92 11.33; O 3.96 8.58 11.48; O 4.84 5.46 12.12; Hf 0.16 7.39 12.43; Zr 2.86 4.92 12.46; Hf 0.19 2.80 12.61; O 2.02 6.70 13.06; O 1.01 8.92 13.84; O 3.90 3.76 13.91; O 1.25 4.13 13.94; O 4.40 6.75 14.10; Zr 2.65 7.49 15.01; Hf 5.06 5.04 15.27; O 0.90 6.58 15.96; O 3.31 5.85 16.02"}, "notes_on_the_results": {"doubts": ["Atoms near the defect ended up to 1.2 Å from their sites, so the energy includes their moving, and it may be spread over several sites.", "Atoms of the film over 6 Å from the defect moved by up to 0.7 Å, so the energy includes a change in the film itself."]}, "run_times": ["r²SCAN+rVV10 relaxation of the film's bulk crystal in VASP (12 atoms): 974 s on 32 vCPUs (AMD EPYC).", "r²SCAN+rVV10, PBEsol, LDA, RPBE, TASK band edges of the film's bulk crystal in VASP (12 atoms): 110 s on 32 vCPUs (AMD EPYC).", "HSE06 band edges of the film's bulk crystal in VASP (12 atoms): 2,856 s on 32 vCPUs (AMD EPYC).", "r²SCAN+rVV10 Berry phases and PBEsol optical permittivity of the film's bulk crystal in VASP (12 atoms): 1,084 s on 32 vCPUs (AMD EPYC).", "r²SCAN+rVV10 relaxation of an electrode's bulk crystal in VASP (2 atoms): 164 s on 16 vCPUs (AMD EPYC).", "r²SCAN+rVV10 relaxation and single points of a molecule in VASP (2 atoms): 313 s on 16 vCPUs (AMD EPYC).", "search for an interface's structure with the learned potential PET-MAD, 2 runs (127 atoms): 973 to 1,125 s each on 32 vCPUs (AMD EPYC).", "first relaxation of a capacitor with the learned potential PET-MAD, 8 runs (163 to 199 atoms): 22 to 30 s each on 8 vCPUs (AMD EPYC).", "r²SCAN+rVV10 relaxation of a capacitor in VASP, with steps from PET-MAD, 11 runs (163 to 200 atoms): 1,521 to 5,478 s each on 32 vCPUs (AMD EPYC, Intel Xeon).", "search for a defect's site with the learned potential PET-MAD (199 atoms): 199 s on 32 vCPUs (AMD EPYC).", "r²SCAN+rVV10 single point of a capacitor in VASP, with Bader charges by critic2, 2 runs (199 to 200 atoms): 2,092 to 2,514 s each on 32 vCPUs (AMD EPYC, Intel Xeon).", "PBEsol, LDA, RPBE single points of a capacitor in VASP, 2 runs (199 to 200 atoms): 2,089 to 2,770 s each on 32 vCPUs (AMD EPYC).", "PBEsol single point of a capacitor in VASP, 2 runs (199 to 200 atoms): 995 to 1,332 s each on 32 vCPUs (AMD EPYC, Intel Xeon).", "r²SCAN+rVV10 single point of a capacitor with spin in VASP, 2 runs (199 to 200 atoms): 4,010 to 4,545 s each on 32 vCPUs (AMD EPYC).", "TASK single point of a capacitor in VASP (199 atoms): 3,344 s on 32 vCPUs (AMD EPYC).", "r²SCAN+rVV10 band edges and Berry phase of a crystal that repeats the film's middle in VASP (12 atoms): 83 s on 32 vCPUs (AMD EPYC)."]}